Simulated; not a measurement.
{"material": "P6/mmm YSi₂(10-11) on Cmc2₁ Si₂N₂O(110)", "family": "metals on semiconductors and insulators", "design": {"substrate": "Si2N2O", "film": "YSi2 P6/mmm", "fit": 1}, "method": "One abrupt interface between two stoichiometric slabs in vacuum, at 0 K, with the film strained to the substrate. Indices are on the axes of each space group's standard setting. Each crystal was relaxed beforehand in r²SCAN+rVV10 in VASP. The learned potential PET-MAD ranked its faces and endings, and with D3 chose the arrangement, and but for magnetic metals and some other magnets set the film's thinning and inner displacements and each slab's far face, which DFT holds as they are. r²SCAN+rVV10 in our DFT code (PAW, 480 eV, dipole correction) relaxed up to 6 Å on each side of the interface, and the same atoms of each slab alone, for up to three pairs of endings. The values are those of the pair with the highest work of separation less the cost of its two cuts, which is the potential's less what the bare slabs gain in DFT. Band edges are those of the unstrained bulk crystals in HSE06, plus any spin–orbit shift from r²SCAN in VASP, lined up by the atoms' potentials in each slab's middle, and followed to the interface along any field there.", "check_against_measurements": {"summary": "The barriers were compared with published measurements on 249 pairs, whatever face was measured and with a pair's two barriers related by its measured gap, and were 0.45 eV off for electrons and 0.53 for holes (root mean square), with the largest misses on wide gaps. Their differences between two substrates under one metal beat predicting none, though for electrons only narrowly without the gaps of over 5 eV, but those between two metals on one substrate didn't: they were 0.44 eV off against 0.38, though 70% of those measured at 0.2 eV or more had the right sign. The works were compared with those of 62 pairs, mostly from liquid drops on ceramics or glass and then raised by 28% (the median by which the solid metals' calculated surface energies exceed their liquids' measured surface tensions), and were 0.76 J/m² too high on average, most of all on nitrides, SiC and diamond, and their differences were worse than predicting none (1.04 against 0.54 J/m²). The dipole is unchecked. Where two metals' barriers were calculated to differ by 0.65 eV or more, the measured difference was typically a third of that, so a ranking of metals is the calculation's, and may not hold in real contacts. The 25 electron barriers that were calculated at 0.6 eV or less, with 1.5 eV or more for holes, were 0.5 eV too low on average. About a fifth of the library was added after this comparison: most of its magnets, ordered alloys and semimetals, every crystal of over 24 atoms, and those with Pr, Nd or a noble gas. Eleven electron barriers with those metals, seven of them Cr's, were then 0.77 eV off, or 0.43 without Cr on BN, which was 2.2 eV too low. Three more were stopped unfinished.", "properties": {"electron barrier": {"bar": "missed, with an error in a change of substrate of 0.63 eV, against a bar of 0.40 and 1.31 for predicting no change", "least_change_taken_as_resolved": "0.65 eV"}, "hole barrier": {"bar": "missed, with an error in a change of substrate of 0.80 eV, against a bar of 0.40 and 1.71 for predicting no change", "least_change_taken_as_resolved": "0.8 eV"}}, "failed": {"a barrier's change between two metals on one substrate": "an error of 0.44 eV, against a bar of 0.40 and 0.38 for predicting no change", "work of separation": "an error in a change of 1.04 J/m², against a bar of 0.45 and 0.54 for predicting no change"}}, "known_limit": "Against measurements of liquid metals on crystals with a gap, this method's works of separation did worse than predicting no change. They are those of ideal, clean faces, and can be many times the measured ones, above all on diamond, SiC and nitrides.", "warnings": ["Nothing tests how far the two crystals would react in time, or whether this interface could be grown. Other faces, endings or oxygen contents can give very different values."], "substrate": {"formula": "Si2N2O", "space_group": "Cmc2_1", "lattice_lengths_A": [8.874, 5.489, 4.849], "face": "(110)", "cells_in_the_ending": 1, "outer_planes_before_relaxing": "SiN, O at 0.6 Å, N at 1.2 Å, Si₂ at 1.6 Å", "on_the_relaxed_bare_face": "each element's outermost atom lies at a depth of 0.0 Å for N, 0.4 Å for Si and 0.5 Å for O", "hse06_gap_eV": 6.65, "r2scan_rvv10_gap_without_spin_orbit_coupling_eV": 5.54, "spin_orbit_coupling_included": false, "bare_ionisation_energy_eV": 7.83, "bare_electron_affinity_eV": 1.18}, "film": {"formula": "YSi2", "space_group": "P6/mmm", "lattice_lengths_A": [4.067, 4.067, 3.975], "face": "(10-11)", "cells_in_the_ending": 1, "outer_planes_before_relaxing": "Si, Y at 0.4 Å, Si at 0.9 Å, Si at 2.6 Å", "on_the_relaxed_bare_face": "each element's outermost atom lies at a depth of 0.0 Å for Si and 0.8 Å for Y", "note": "The lattice lengths are the unstrained crystal's, and the bare levels the strained film's.", "bare_work_function_eV": 4.11}, "fit": "5 cells of YSi₂(10-11) on 4 of Si₂N₂O(110), with [10-1-2] along [1-10], in 101.2 Å² and 235 atoms; the film is strained by −1.8% and −4.6% in the plane and +4.8% along its normal", "values": {"electron_barrier_eV": 3.79, "hole_barrier_eV": 2.86, "work_of_separation_J_per_m2": 1.51, "shortest_distance_across_A": 1.78, "interface_dipole_eV": -0.86}, "standard_errors": {}, "definitions": {"electron_barrier_eV": "The substrate's conduction edge less the Fermi level.", "hole_barrier_eV": "The Fermi level less the substrate's valence edge.", "work_of_separation_J_per_m2": "The energy to part the interface into two relaxed slabs, with the film still strained.", "shortest_distance_across_A": "The shortest distance between an atom of the substrate and one of the film.", "interface_dipole_eV": "How far joining raises the film's levels against the substrate's, from where a common vacuum level puts them."}, "search": ["the learned potential PET-MAD, with D3's dispersion, relaxed 32 placings, and has a work of separation of 1.52 J/m² for this one", "Si₂N₂O ends, before relaxing and in one cell of its face, in SiN, O at 0.6 Å, N at 1.2 Å, Si₂ at 1.6 Å", "YSi₂ ends, before relaxing and in one cell of its face, in Si, Y at 0.4 Å, Si at 0.9 Å, Si at 2.6 Å"], "other_endings": [], "bonding": "shortest distance across 1.78 Å (Si–N, the film's atom first); contacts within 1.17 times their covalent radii and 0.7 Å of both atoms' shortest: Si–N 3.0 per nm² at 1.78–1.83 Å, Si–Si 4.0 per nm² at 2.34–2.41 Å", "structure": {"cell_A": [[0.0, 10.435, 0.0], [-9.698, -5.217, 0.0], [0.0, 0.0, 44.8]], "symbols": "N Si O N Si Si N O Si N N Si O N Si Si N O Si N N Si O N Si Si N O Si N N Si O N Si Si N O Si N N Si O N Si Si N O Si N N Si O N Si Si N O Si N N Si O N Si Si N O Si N N Si O N Si Si N O Si N N Si O N Si Si N O Si N N Si O N Si Si N O Si N N Si O N Si Si N O Si N N Si O N Si Si N O Si N N Si O N Si Si N O Si N N Si O N Si Si N O Si N N Si O N Si Si N O Si N N Si O N Si Si N O Si N Si Y Si Si Y Si Si Y Si Si Y Si Si Y Si Si Y Si Si Y Si Si Y Si Si Y Si Si Y Si Si Y Si Si Y Si Si Y Si Si Y Si Si Y Si Si Y Si Si Y Si Si Y Si Si Y Si Si Y Si Si Y Si Si Y Si Si Y Si Si Y Si Si Y Si", "substrate_atoms": 160, "positions_from_the_learned_potential_A": [[-4.12, 2.26, 6.78], [-2.62, 2.62, 7.2], [-2.03, 4.1, 7.31], [-1.67, 1.46, 7.94], [-9.67, -3.53, 8.18], [-2.42, 5.22, 8.46], [-4.1, 0.19, 8.75], [-4.63, 2.77, 9.42], [-0.0, 4.31, 9.87], [-1.68, 4.71, 9.93], [-4.1, 4.51, 11.41], [-2.43, 4.88, 11.47], [-2.17, 1.17, 12.0], [-1.68, 3.77, 12.56], [-0.0, 4.01, 12.88], [-2.43, 2.33, 13.11], [-4.1, 2.56, 13.43], [-4.59, 5.16, 13.99], [-0.0, 1.45, 14.53], [-1.68, 1.84, 14.59], [-4.1, 1.61, 16.07], [-2.43, 1.99, 16.13], [-2.17, 3.5, 16.67], [-1.68, 0.89, 17.23], [-0.0, 1.12, 17.54], [-2.43, 4.66, 17.78], [-4.1, 4.89, 18.1], [-4.59, 2.27, 18.66], [-0.0, 3.78, 19.2], [-1.68, 4.13, 19.26], [-4.09, 3.9, 20.75], [-2.42, 4.28, 20.8], [-2.17, 0.63, 21.35], [-1.67, 3.2, 21.95], [-9.69, -1.8, 22.25], [-2.43, 1.74, 22.51], [-4.11, 1.95, 22.81], [-4.58, 4.54, 23.37], [-9.61, -4.43, 23.81], [-1.59, 1.22, 23.92], [-4.12, 7.48, 6.78], [-2.62, 7.84, 7.2], [-2.03, 9.32, 7.31], [-1.67, 6.68, 7.94], [-9.67, 1.68, 8.18], [-2.42, 0.01, 8.46], [-4.1, 5.41, 8.75], [-4.63, -2.45, 9.42], [-0.0, 9.53, 9.87], [-1.68, -0.51, 9.93], [-4.1, -0.71, 11.41], [-2.43, -0.34, 11.47], [-2.17, 6.39, 12.0], [-1.68, 8.99, 12.56], [-0.0, 9.22, 12.88], [-2.43, 7.55, 13.11], [-4.1, 7.78, 13.43], [-4.59, -0.06, 13.99], [-0.0, 6.67, 14.53], [-1.68, 7.06, 14.59], [-4.1, 6.82, 16.07], [-2.43, 7.21, 16.13], [-2.17, 8.72, 16.67], [-1.68, 6.1, 17.23], [-0.0, 6.34, 17.54], [-2.43, -0.56, 17.78], [-4.1, -0.33, 18.1], [-4.59, 7.49, 18.66], [-0.0, 9.0, 19.17], [-1.67, 9.4, 19.25], [-4.12, -1.22, 20.73], [-2.44, -0.86, 20.78], [-2.14, 5.81, 21.27], [-1.69, 8.45, 21.83], [-0.01, 8.61, 22.12], [-2.42, 6.99, 22.34], [-4.1, 7.18, 22.6], [-4.57, -0.68, 23.43], [-0.04, 6.13, 23.82], [-1.71, 6.56, 23.85], [-8.97, -2.96, 6.78], [-7.47, -2.6, 7.2], [-6.88, -1.11, 7.31], [-6.52, 6.68, 7.94], [-4.82, 6.9, 8.18], [-7.27, 0.01, 8.46], [-8.95, 5.41, 8.75], [-9.48, -2.45, 9.42], [-4.85, -0.9, 9.87], [-6.53, -0.51, 9.93], [-8.95, -0.71, 11.41], [-7.28, -0.34, 11.47], [-7.02, 6.39, 12.0], [-6.52, -1.44, 12.56], [-4.85, -1.21, 12.88], [-7.27, -2.89, 13.11], [-8.95, -2.66, 13.43], [-9.44, -0.06, 13.99], [-4.85, 6.67, 14.53], [-6.52, -3.38, 14.59], [-8.95, -3.61, 16.07], [-7.27, -3.23, 16.13], [-7.02, -1.71, 16.67], [-6.52, 6.1, 17.23], [-4.85, 6.34, 17.54], [-7.27, -0.56, 17.78], [-8.95, -0.33, 18.1], [-9.44, -2.95, 18.66], [-4.86, -1.43, 19.19], [-6.54, -1.09, 19.24], [-8.96, -1.3, 20.76], [-7.29, -0.89, 20.78], [-6.99, 5.83, 21.39], [-6.52, -1.96, 21.92], [-4.84, -1.75, 22.2], [-7.2, -3.43, 22.49], [-8.88, -3.23, 22.81], [-9.47, -0.68, 23.45], [-4.72, 6.11, 23.82], [-6.39, 6.54, 23.97], [-8.97, 2.26, 6.78], [-7.47, 2.62, 7.2], [-6.88, 4.1, 7.31], [-6.52, 1.46, 7.94], [-4.82, 1.68, 8.18], [-7.27, 5.22, 8.46], [-8.95, 0.19, 8.75], [-9.48, 2.77, 9.42], [-4.85, 4.31, 9.87], [-6.53, 4.71, 9.93], [-8.95, 4.51, 11.41], [-7.28, 4.88, 11.47], [-7.02, 1.17, 12.0], [-6.52, 3.77, 12.56], [-4.85, 4.01, 12.88], [-7.27, 2.33, 13.11], [-8.95, 2.56, 13.43], [-9.44, 5.16, 13.99], [-4.85, 1.45, 14.53], [-6.52, 1.84, 14.59], [-8.95, 1.61, 16.07], [-7.27, 1.99, 16.13], [-7.02, 3.5, 16.67], [-6.52, 0.89, 17.23], [-4.85, 1.12, 17.54], [-7.27, 4.66, 17.78], [-8.95, 4.89, 18.1], [-9.44, 2.27, 18.66], [-4.85, 3.78, 19.2], [-6.51, 4.19, 19.26], [-8.94, 3.96, 20.7], [-7.26, 4.33, 20.8], [-7.07, 0.66, 21.17], [-6.54, 3.21, 21.88], [-4.87, 3.4, 22.22], [-7.31, 1.72, 22.39], [-9.02, 1.91, 22.61], [-9.39, 4.49, 23.27], [-5.04, 0.87, 23.8], [-6.66, 1.22, 23.82], [-9.01, -3.39, 38.02], [-7.07, 4.96, 37.2], [-7.07, -2.47, 37.11], [-9.01, 4.07, 35.14], [-9.01, -3.32, 34.73], [-7.07, 4.91, 34.2], [-7.07, 6.53, 32.51], [-9.01, 4.29, 31.99], [-9.01, -3.17, 31.47], [-8.99, -1.6, 29.71], [-7.06, 6.61, 29.37], [-9.0, 4.6, 28.55], [-9.06, -4.5, 26.09], [-1.25, 8.87, 26.68], [-6.93, -3.56, 25.63], [-7.07, 1.83, 38.02], [-5.13, -0.26, 37.2], [-5.13, 2.75, 37.11], [-7.07, -1.15, 35.14], [-7.07, 1.9, 34.73], [-5.13, -0.31, 34.2], [-5.13, 1.32, 32.51], [-7.07, -0.93, 31.99], [-7.07, 2.05, 31.47], [-7.16, 3.64, 29.76], [-5.13, 1.4, 29.31], [-7.05, -0.82, 28.69], [-7.03, 0.64, 26.85], [-9.01, -1.55, 26.58], [-4.96, 1.48, 26.04], [-5.13, 7.05, 38.02], [-3.19, 4.96, 37.2], [-3.19, 7.96, 37.11], [-5.13, 4.07, 35.14], [-5.13, 7.11, 34.73], [-3.19, 4.91, 34.2], [-3.19, 6.53, 32.51], [-5.13, 4.29, 31.99], [-5.13, 7.27, 31.47], [-5.13, -1.55, 29.78], [-3.2, 6.62, 29.31], [-5.2, 4.43, 28.8], [-5.17, 5.98, 27.0], [-7.06, 3.64, 26.68], [-2.87, 6.63, 25.27], [-3.19, 1.83, 38.02], [-1.25, -0.26, 37.2], [-1.25, 2.75, 37.11], [-3.19, -1.15, 35.14], [-3.19, 1.9, 34.73], [-1.25, -0.31, 34.2], [-1.25, 1.32, 32.51], [-3.19, -0.93, 31.99], [-3.19, 2.05, 31.47], [-3.22, 3.68, 29.78], [-1.25, 1.39, 29.39], [-3.14, -0.85, 28.81], [-3.02, 0.76, 27.1], [-5.01, -1.57, 26.66], [-1.52, 1.8, 25.58], [-1.25, 7.05, 38.02], [-9.01, -0.26, 37.2], [-9.01, 2.75, 37.11], [-1.25, 4.07, 35.14], [-1.25, 7.11, 34.73], [-9.01, -0.31, 34.2], [-9.01, 1.32, 32.51], [-1.25, 4.29, 31.99], [-1.25, 7.27, 31.47], [-1.14, 8.88, 29.76], [-9.0, 1.37, 29.3], [-1.25, 4.37, 28.71], [-1.35, 5.99, 27.01], [-3.28, 3.75, 26.75], [-9.04, 1.49, 25.95]], "relaxed_positions_A": [[-4.12, 2.26, 6.78], [-2.62, 2.62, 7.2], [-2.03, 4.1, 7.31], [-1.67, 1.46, 7.94], [-9.67, -3.53, 8.18], [-2.42, 5.22, 8.46], [-4.1, 0.19, 8.75], [-4.63, 2.77, 9.42], [-0.0, 4.31, 9.87], [-1.68, 4.71, 9.93], [-4.1, 4.51, 11.41], [-2.43, 4.88, 11.47], [-2.17, 1.17, 12.0], [-1.68, 3.77, 12.56], [-0.0, 4.01, 12.88], [-2.43, 2.33, 13.11], [-4.1, 2.56, 13.43], [-4.59, 5.16, 13.99], [-0.0, 1.45, 14.53], [-1.68, 1.84, 14.59], [-4.1, 1.61, 16.07], [-2.43, 1.99, 16.13], [-2.17, 3.5, 16.67], [-1.68, 0.89, 17.23], [-0.0, 1.12, 17.54], [-2.43, 4.66, 17.78], [-4.1, 4.89, 18.1], [-4.59, 2.27, 18.66], [-0.0, 3.78, 19.2], [-1.68, 4.13, 19.26], [-4.1, 3.9, 20.76], [-2.42, 4.27, 20.81], [-2.16, 0.63, 21.37], [-1.68, 3.2, 21.95], [-9.69, -1.8, 22.26], [-2.43, 1.74, 22.53], [-4.11, 1.94, 22.83], [-4.56, 4.54, 23.37], [-9.62, -4.44, 23.79], [-1.58, 1.22, 23.94], [-4.12, 7.48, 6.78], [-2.62, 7.84, 7.2], [-2.03, 9.32, 7.31], [-1.67, 6.68, 7.94], [-9.67, 1.68, 8.18], [-2.42, 0.01, 8.46], [-4.1, 5.41, 8.75], [-4.63, -2.45, 9.42], [-0.0, 9.53, 9.87], [-1.68, -0.51, 9.93], [-4.1, -0.71, 11.41], [-2.43, -0.34, 11.47], [-2.17, 6.39, 12.0], [-1.68, 8.99, 12.56], [-0.0, 9.22, 12.88], [-2.43, 7.55, 13.11], [-4.1, 7.78, 13.43], [-4.59, -0.06, 13.99], [-0.0, 6.67, 14.53], [-1.68, 7.06, 14.59], [-4.1, 6.82, 16.07], [-2.43, 7.21, 16.13], [-2.17, 8.72, 16.67], [-1.68, 6.1, 17.23], [-0.0, 6.34, 17.54], [-2.43, -0.56, 17.78], [-4.1, -0.33, 18.1], [-4.59, 7.49, 18.66], [0.0, 9.0, 19.18], [-1.67, 9.41, 19.25], [-4.12, -1.2, 20.73], [-2.43, -0.86, 20.78], [-2.13, 5.8, 21.26], [-1.69, 8.44, 21.83], [-0.01, 8.6, 22.12], [-2.42, 6.98, 22.33], [-4.11, 7.17, 22.58], [-4.53, -0.7, 23.45], [-0.06, 6.12, 23.83], [-1.74, 6.54, 23.86], [-8.97, -2.96, 6.78], [-7.47, -2.6, 7.2], [-6.88, -1.11, 7.31], [-6.52, 6.68, 7.94], [-4.82, 6.9, 8.18], [-7.27, 0.01, 8.46], [-8.95, 5.41, 8.75], [-9.48, -2.45, 9.42], [-4.85, -0.9, 9.87], [-6.53, -0.51, 9.93], [-8.95, -0.71, 11.41], [-7.28, -0.34, 11.47], [-7.02, 6.39, 12.0], [-6.52, -1.44, 12.56], [-4.85, -1.21, 12.88], [-7.27, -2.89, 13.11], [-8.95, -2.66, 13.43], [-9.44, -0.06, 13.99], [-4.85, 6.67, 14.53], [-6.52, -3.38, 14.59], [-8.95, -3.61, 16.07], [-7.27, -3.23, 16.13], [-7.02, -1.71, 16.67], [-6.52, 6.1, 17.23], [-4.85, 6.34, 17.54], [-7.27, -0.56, 17.78], [-8.95, -0.33, 18.1], [-9.44, -2.95, 18.66], [-4.86, -1.43, 19.19], [-6.54, -1.1, 19.24], [-8.97, -1.29, 20.77], [-7.29, -0.89, 20.77], [-6.96, 5.83, 21.39], [-6.52, -1.95, 21.92], [-4.83, -1.75, 22.2], [-7.19, -3.43, 22.49], [-8.88, -3.24, 22.79], [-9.47, -0.7, 23.48], [-4.71, 6.11, 23.81], [-6.38, 6.55, 23.97], [-8.97, 2.26, 6.78], [-7.47, 2.62, 7.2], [-6.88, 4.1, 7.31], [-6.52, 1.46, 7.94], [-4.82, 1.68, 8.18], [-7.27, 5.22, 8.46], [-8.95, 0.19, 8.75], [-9.48, 2.77, 9.42], [-4.85, 4.31, 9.87], [-6.53, 4.71, 9.93], [-8.95, 4.51, 11.41], [-7.28, 4.88, 11.47], [-7.02, 1.17, 12.0], [-6.52, 3.77, 12.56], [-4.85, 4.01, 12.88], [-7.27, 2.33, 13.11], [-8.95, 2.56, 13.43], [-9.44, 5.16, 13.99], [-4.85, 1.45, 14.53], [-6.52, 1.84, 14.59], [-8.95, 1.61, 16.07], [-7.27, 1.99, 16.13], [-7.02, 3.5, 16.67], [-6.52, 0.89, 17.23], [-4.85, 1.12, 17.54], [-7.27, 4.66, 17.78], [-8.95, 4.89, 18.1], [-9.44, 2.27, 18.66], [-4.85, 3.78, 19.2], [-6.51, 4.19, 19.26], [-8.93, 3.95, 20.7], [-7.26, 4.33, 20.81], [-7.08, 0.68, 21.12], [-6.54, 3.2, 21.91], [-4.87, 3.39, 22.23], [-7.32, 1.7, 22.38], [-9.03, 1.9, 22.61], [-9.39, 4.48, 23.27], [-5.05, 0.84, 23.82], [-6.68, 1.1, 23.77], [-9.03, -3.34, 38.09], [-7.09, 5.01, 37.27], [-7.09, -2.43, 37.18], [-9.03, 4.11, 35.21], [-9.03, -3.27, 34.8], [-7.09, 4.95, 34.27], [-7.09, 6.58, 32.58], [-9.03, 4.34, 32.06], [-9.03, -3.12, 31.55], [-9.02, -1.56, 29.77], [-7.06, 6.64, 29.49], [-9.02, 4.63, 28.66], [-9.04, -4.52, 26.05], [-1.26, 8.94, 26.71], [-6.92, -3.54, 25.64], [-7.09, 1.88, 38.09], [-5.15, -0.21, 37.27], [-5.15, 2.79, 37.18], [-7.09, -1.11, 35.21], [-7.09, 1.94, 34.8], [-5.15, -0.26, 34.27], [-5.15, 1.36, 32.58], [-7.09, -0.88, 32.06], [-7.09, 2.1, 31.55], [-7.15, 3.69, 29.8], [-5.15, 1.42, 29.37], [-7.1, -0.82, 28.71], [-7.06, 0.71, 26.94], [-9.03, -1.49, 26.55], [-5.02, 1.53, 26.06], [-5.15, 7.1, 38.09], [-3.21, 5.01, 37.27], [-3.21, 8.01, 37.18], [-5.15, 4.11, 35.21], [-5.15, 7.16, 34.8], [-3.21, 4.95, 34.27], [-3.21, 6.58, 32.58], [-5.15, 4.34, 32.06], [-5.15, 7.31, 31.55], [-5.17, -1.52, 29.82], [-3.19, 6.65, 29.37], [-5.19, 4.47, 28.83], [-5.17, 6.03, 27.05], [-7.09, 3.72, 26.73], [-2.89, 6.71, 25.27], [-3.21, 1.88, 38.09], [-1.27, -0.21, 37.27], [-1.27, 2.79, 37.18], [-3.21, -1.11, 35.21], [-3.21, 1.94, 34.8], [-1.27, -0.26, 34.27], [-1.27, 1.36, 32.58], [-3.21, -0.88, 32.06], [-3.21, 2.1, 31.55], [-3.21, 3.73, 29.83], [-1.31, 1.42, 29.47], [-3.19, -0.83, 28.83], [-3.06, 0.8, 27.12], [-5.03, -1.5, 26.67], [-1.48, 1.77, 25.63], [-1.27, 7.1, 38.09], [-9.03, -0.21, 37.27], [-9.03, 2.79, 37.18], [-1.27, 4.11, 35.21], [-1.27, 7.16, 34.8], [-9.03, -0.26, 34.27], [-9.03, 1.36, 32.58], [-1.27, 4.34, 32.06], [-1.27, 7.31, 31.55], [-1.19, 8.91, 29.8], [-9.01, 1.4, 29.38], [-1.25, 4.42, 28.72], [-1.39, 6.03, 27.0], [-3.27, 3.76, 26.77], [-9.05, 1.51, 25.98]], "largest_force_eV_per_A": 0.026}, "run_times": ["structure search with the learned potential PET-MAD and D3 (235 atoms): 635 s on 16 vCPUs (AMD EPYC).", "r²SCAN+rVV10 potentials and edges of a bulk crystal in our DFT code (10 atoms): 12 s on 16 vCPUs (AMD EPYC).", "HSE06 band edges of a bulk crystal in our DFT code (10 atoms): 7 s on 16 vCPUs (AMD EPYC).", "r²SCAN+rVV10 relaxation of a slab in our DFT code, 3 runs (75 to 235 atoms): 54 to 397 s each on 16 vCPUs (AMD EPYC, Intel Xeon).", "r²SCAN+rVV10 single point of a slab in our DFT code (235 atoms): 252 s on 60 vCPUs (Intel Xeon).", "r²SCAN+rVV10 single point of a slab in our DFT code, 2 runs (75 to 160 atoms): 56 to 372 s each on 16 vCPUs (AMD EPYC)."]}